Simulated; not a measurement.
{"formula": "Ra3MgNb2O9", "space_group": "P-3m1", "property": "Bader charges", "method": {"name": "r²SCAN, with Bader's analysis of the density", "program": "our DFT code", "known_error": "In our tests on over 100 crystals, our DFT code's and VASP's mean charges of an element differed by 0.01 e in the median, and by about 0.3 e at most, in perchlorates, where our DFT code's match a calculation with all the electrons."}, "notes": ["A Bader charge is not an oxidation state: in a salt it's usually smaller, and in an alloy it also counts how the atoms share the space.", "Our own script averages the atoms' charges, and gives any maximum of the density on a bond between two like atoms of a non-metal or metalloid to those atoms.", "The values leave out spin–orbit coupling.", "The remaining notes are on the crystal's structure and ground state.", "Nearly all the compounds of Ra from which the hull is built are copies of like elements' compounds, so a missing competing phase is likelier than usual.", "In a wide-gap oxide of Ti, V, Nb, Ta, Mo or W, the gap in r²SCAN is typically 0 to 15% below the measured edge of absorption, by our tests."], "values": {"mean_charges_e": {"Ra": 1.62, "Mg": 1.77, "Nb": 2.79, "O": -1.36}, "mean_basin_volumes_Å3": {"Ra": 23.8, "Mg": 5.0, "Nb": 9.1, "O": 13.4}}, "structure": {"cell": {"a": 5.868, "c": 7.2}, "sites": [["Ra", "1a", 0, 0, 0], ["Ra", "2d", "1/3", "2/3", 0.3329], ["Mg", "1b", 0, 0, 0.5], ["Nb", "2d", "1/3", "2/3", 0.8223], ["O", "3e", 0.5, 0, 0], ["O", "6i", 0.1736, 0.8264, 0.6765]], "relaxed_in": "r²SCAN", "starting_structure": "a guess, made by putting other elements into another crystal's structure, with its cell estimated from like compounds, by learned potentials and a fit to DFT's volumes"}, "ground_state": {"method": "r²SCAN", "program": "our DFT code", "energy_above_hull_meV_per_atom": 0, "magnetic_order": "none"}, "run_times": {"this_property": ["Our DFT code, r²SCAN single point with Bader charges (15 atoms, 243 k-points): 24 s on 4 vCPUs (Intel Xeon)."]}}